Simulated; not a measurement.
{"property": "nucleation of a metal on a surface: a small cluster, flat against heaped", "metal": "Sn", "atoms": 5, "substrate": "4H-SiC(0001), with one H on each top Si atom", "series": ["Sn clusters on 4H-SiC(0001), with one H on each top Si atom, by the number of atoms", "Clusters of 5 atoms on 4H-SiC(0001), with one H on each top Si atom, by the metal", "Clusters of 5 Sn atoms, by the substrate"], "slab": "The slab was cut from the bulk crystal, with 4 bilayers and an H-capped back. The lowest bilayer and its H are held. Its cell has 120 atoms. It ends on a hexagonally stacked bilayer, which is one of this polytype's two sorts of terrace.", "method": "Plane-wave PAW DFT, with a dipole correction, a 2×2 k-mesh and 0.03 eV of Gaussian smearing, from which the energies are extrapolated to none. r²SCAN+rVV10 (cutoff 510 eV) chose the structures. PBEsol (510 eV) and rev-vdW-DF2 (510 eV) relaxed those again wherever they give a value, with no wider search. All are on r²SCAN+rVV10's lattice. In the DFT code each final energy had a search for lower electronic states with collinear spins, which doesn't try every magnetic order. There is no spin–orbit, zero-point or thermal term, and no vibrations were calculated. The free atom is in each method's lowest state, which needn't be the real atom's.", "search": "The learned potentials PET-MAD-S v1.6.0 and PET-OMat-S v1.0.0 (with D3) and a third one relaxed 470 random, grown and altered starts, and any that split or came within 4.3 Å of its periodic image was dropped. r²SCAN+rVV10 at 450 eV on a 1×1 k-mesh shifted off Γ began to relax 16 of their low structures, and went on with 8, of which 4 had the full settings. A potential also chose some of the relaxations' steps, but every structure here ends on DFT's own forces (at most 0.06 eV/Å, or 0.08 in the other relaxed methods).", "definitions": "A cluster is heaped if an atom sits on top of others, or stands over 1.2 Å above one and clearly further from the slab, so an upright one counts. Any other is called flat, and can be tilted, puckered or even three-dimensional. Either may be a saddle. One under which a bond of the slab has parted counts apart, as reacted. Reactions, alloying and defects weren't searched for. But for their difference, the energies are of the lower of flat and heaped, and a positive binding is a gain.", "known_errors": "This method missed our own marks against measurements. In r²SCAN+rVV10, dimers' binding on metals had a median error of 47% (0.09 eV; always guessing the measured median gives 34%), too strong in 6 of 14, with the right sign in 10 of 11 changes over 0.1 eV. Lone atoms' binding, nearly all on metals, had a median error of 26% (0.53 eV; always guessing the measured median gives 15%), too strong in 21 of 26, with the right sign in 48 of 62 changes over 0.1 eV. Whether the flat cluster of six is the lower gave the observed wetting in 50 of 59 pairs, and wrongly said 'wets' in 9 and 'does not wet' in 0, while guessing that metals alone are wetted gets 50. No nitride, silica or passivated face was among these. A search of twice the effort from another seed, on 25 random pairs of this sort, ended over 0.1 eV lower for 8 of 129 structures and as much higher for 1 (by at most 1.2 eV, or 11% of that one's binding against free atoms). It found 6 forms that the first hadn't, and missed 3. With a denser mesh (and a metal one layer thicker) or a wider sheet, the binding per atom of 12 clusters of four against free atoms moved by at most 0.09 eV (2%). Heaped less flat moved by at most 0.11 eV (10% of its mean size), but for one case whose new search missed the lowest heap, by 2.0 eV.", "doubts": ["Some of these results are doubtful; see the notes after them."], "energies_eV": {"heaped less flat, for the whole cluster (positive if flat is lower)": {"r²SCAN+rVV10": -0.91, "PBEsol": -1.17, "rev-vdW-DF2": -0.96}, "binding per atom, against lone adatoms": {"r²SCAN+rVV10": 2.06, "PBEsol": 2.25, "rev-vdW-DF2": 2.09}, "binding of the last atom, against a lone adatom": {"r²SCAN+rVV10": 2.72, "PBEsol": 3.04, "rev-vdW-DF2": 2.66}, "binding per atom, against free atoms": {"r²SCAN+rVV10": 2.57, "PBEsol": 2.75, "rev-vdW-DF2": 2.57}, "binding against two clusters, of 3 and 2 atoms": {"r²SCAN+rVV10": 4.04, "PBEsol": 4.43, "rev-vdW-DF2": 3.91}}, "agreement_on_the_sign": {"heaped less flat, for the whole cluster (positive if flat is lower)": "all 3 methods agree", "binding per atom, against lone adatoms": "all 3 methods agree"}, "changes_of_form": ["Of the flat structures that r²SCAN+rVV10 followed, 5 became heaped. So the one that is given may be barely stable, or a saddle."], "structures_in_r²SCAN+rVV10": {"surface_cell_ang": [[10.65, 0.0], [-5.33, 9.22]], "flat": {"shape": "planar", "raised_atoms": 0, "distances_between_neighbours_ang": [2.83, 2.83, 2.88, 2.88, 2.95, 2.97, 2.98], "each_atom's_nearest_in_the_slab_ang": ["H 3.05", "H 3.10", "H 2.83", "H 2.80", "H 3.13"], "heights_over_the_clean_slab's_highest_atom_but_H_ang": [4.53, 4.57, 4.31, 4.27, 4.59], "largest_move_of_a_slab_atom_but_H_ang": 0.01, "bader_charge_e": 0.08, "atoms'_Hirshfeld_moments_muB": [0.7, 0.0, 0.3, 0.3, 0.7], "moment_of_the_cell_muB": 2.0, "highest_filled_and_lowest_empty_level_on_the_mesh_from_the_vacuum_eV": [-4.62, -3.83], "binding_within_the_cluster_lifted_off_and_frozen_eV": 11.32, "binding_of_that_frozen_cluster_to_the_slab_eV": 0.64, "distance_to_its_periodic_image_ang": 5.7, "atoms_from_its_middle_ang": ["Sn 2.96 -0.50 0.07", "Sn 0.51 0.91 0.12", "Sn 0.55 -2.05 -0.14", "Sn -2.03 -0.62 -0.18", "Sn -1.99 2.24 0.13"], "nearest_slab_atoms_ang": ["H -2.06 -0.36 -2.97", "H 0.59 -1.90 -2.97", "H 3.26 -0.36 -2.96", "H 0.60 1.17 -2.97", "H -2.06 2.71 -2.96"]}, "heaped": {"shape": "three-dimensional", "raised_atoms": 2, "distances_between_neighbours_ang": [2.81, 2.81, 2.81, 2.81, 2.81, 2.81, 3.58, 3.72, 3.76, 3.76], "each_atom's_nearest_in_the_slab_ang": ["H 3.11, H 3.14", "H 4.30", "H 3.79", "H 2.86", "H 5.97"], "heights_over_the_clean_slab's_highest_atom_but_H_ang": [4.22, 5.49, 5.03, 4.12, 7.41], "largest_move_of_a_slab_atom_but_H_ang": 0.01, "bader_charge_e": 0.06, "atoms'_Hirshfeld_moments_muB": [0.0, 0.0, 0.0, 0.0, 0.0], "moment_of_the_cell_muB": 0.0, "highest_filled_and_lowest_empty_level_on_the_mesh_from_the_vacuum_eV": [-5.29, -3.52], "binding_within_the_cluster_lifted_off_and_frozen_eV": 12.39, "binding_of_that_frozen_cluster_to_the_slab_eV": 0.49, "distance_to_its_periodic_image_ang": 6.9, "atoms_from_its_middle_ang": ["Sn 1.11 -1.53 -1.04", "Sn 1.51 0.94 0.24", "Sn -1.51 -0.94 -0.22", "Sn -0.84 1.63 -1.13", "Sn -0.27 -0.10 2.16"], "nearest_slab_atoms_ang": ["H -0.21 0.71 -3.76", "H 2.44 -0.82 -3.76", "H -0.22 -2.36 -3.76", "H -2.88 2.25 -3.76"]}}, "lone_adatom": {"binding_against_the_free_atom_eV": {"r²SCAN+rVV10": 0.51, "PBEsol": 0.5, "rev-vdW-DF2": 0.49}, "in_r²SCAN+rVV10": {"each_atom's_nearest_in_the_slab_ang": ["H 2.08"], "heights_over_the_clean_slab's_highest_atom_but_H_ang": [3.54], "largest_move_of_a_slab_atom_but_H_ang": 0.06, "bader_charge_e": 0.04, "atoms'_Hirshfeld_moments_muB": [1.7], "moment_of_the_cell_muB": 2.0, "highest_filled_and_lowest_empty_level_on_the_mesh_from_the_vacuum_eV": [-4.3, -3.63]}}, "free_atom's_unpaired_electrons": {"r²SCAN+rVV10": 2.0, "PBEsol": 2.0, "rev-vdW-DF2": 2.0, "HSE06+D3(BJ)": 2.0}, "clean_slab_in_r²SCAN+rVV10": {"band_edges_from_the_vacuum_on_a_3x3_mesh_through_Gamma_eV": [-6.13, -3.29]}, "other_runs": "Those of the lone adatom, the clean slab and the other references are in this pair's record of two atoms, and each smaller cluster's in its own.", "notes_on_the_results": {"doubts": ["The lone adatom is only metastable. A separate search found one that stretches or opens a bond of the surface, and is more strongly bound by 0.84 eV in PBEsol (63% of its binding), 0.73 eV in rev-vdW-DF2 (60% of its binding) and 0.62 eV in r²SCAN+rVV10 (55% of its binding).", "The program questioned the state or energy of the free atom in PBEsol (fractionally_occupied_shell) and the free atom in rev-vdW-DF2 (fractionally_occupied_shell)."]}, "run_times": ["relaxations with a learned potential, and not DFT, 4 runs (125 atoms): 1 to 22 s each on one shared H100.", "search for a cluster's structures on the learned potential PET-MAD-S v1.6.0 (125 atoms): 458 s on 8 vCPUs (AMD EPYC).", "search for a cluster's structures on the learned potential PET-OMat-S v1.0.0 (125 atoms): 666 s on 8 vCPUs (AMD EPYC).", "r²SCAN+rVV10 points of a first look at a cluster, in the DFT code, 7 runs (125 atoms): 11 s each on one H100.", "r²SCAN+rVV10 points of a first look at a cluster (first steps chosen on PET-MAD-S v1.6.0, corrected to them), in the DFT code, 3 runs (125 atoms): 19 to 21 s each on one H100.", "r²SCAN+rVV10 points of a first look at a cluster (first steps chosen on PET-OMat-S v1.0.0, corrected to them), in the DFT code, 6 runs (125 atoms): 18 to 20 s each on one H100.", "r²SCAN+rVV10 points that relax a cluster (first steps chosen on PET-OMat-S v1.0.0, corrected to them), in the DFT code, 3 runs (125 atoms): 16 to 41 s each on one H100.", "r²SCAN+rVV10 points that relax a cluster, in the DFT code, 2 runs (125 atoms): 12 to 13 s each on one H100.", "r²SCAN+rVV10 points that relax a cluster (first steps chosen on PET-MAD-S v1.6.0, corrected to them), in the DFT code (125 atoms): 31 s on one H100.", "r²SCAN+rVV10 points that relax a cluster, with the search for lower states, in the DFT code, 4 runs (125 atoms): 16 to 92 s each on one H100.", "r²SCAN+rVV10 points that relax a cluster, with the search for lower states (first steps chosen on PET-MAD-S v1.6.0, corrected to them), in the DFT code (125 atoms): 88 s on one H100.", "PBEsol points that relax a cluster, with the search for lower states (first steps chosen on PET-MAD-S v1.6.0, corrected to them), in the DFT code (125 atoms): 42 s on one H100.", "rev-vdW-DF2 points that relax a cluster, with the search for lower states (first steps chosen on PET-MAD-S v1.6.0, corrected to them), in the DFT code (125 atoms): 38 s on one H100.", "r²SCAN+rVV10 single points of a cluster lifted off its slab, with the search for lower states, in the DFT code, 2 runs (5 atoms): 11 s each on one H100.", "PBEsol points that relax a cluster, with the search for lower states, in the DFT code (125 atoms): 14 s on one H100.", "rev-vdW-DF2 points that relax a cluster, with the search for lower states, in the DFT code (125 atoms): 20 s on one H100."]}